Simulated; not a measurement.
{"formula": "CsBiCr2O8", "space_group": "C2/m", "property": "effective masses", "method": {"name": "r²SCAN without spin–orbit coupling or phonons, as the bare bands' conductivity masses, averaged over each edge's carriers at 300 K", "program": "The DFT code and BoltzTraP2 26.3.1"}, "notes": ["A carrier's mass is the harmonic mean over directions.", "The distance to the next band is the least at one k-point, among the states within 0.1 eV of the edge.", "Spin–orbit coupling on its heavy atoms can change the masses markedly.", "Values are capped at 50 mₑ. A heavier mass is only rough, and the interpolation's noise can make it far too light.", "Coordinates of k are in the reciprocal axes of the conventional cell.", "The remaining notes are on the crystal's structure and ground state.", "The gap in r²SCAN is typically 20 to 30% too narrow, by our tests.", "With spin–orbit coupling a gap in r²SCAN is usually too narrow, so it needn't be nearer the real one than the gap without."], "caution": "Some of these results are doubtful; see the notes after them.", "structure": {"cell": {"a": 9.002, "b": 5.859, "c": 8.824, "beta": 97.38}, "sites": [["Cs", "2a", 0, 0, 0], ["Bi", "2c", 0, 0, 0.5], ["Cr", "4i", 0.3909, 0, 0.7034], ["O", "4i", 0.2581, 0, 0.5562], ["O", "4i", 0.3228, 0, 0.862], ["O", "8j", 0.0049, 0.2671, 0.3059]], "relaxed_in": "r²SCAN", "starting_structure": "a guess, made by putting other elements into another crystal's structure, and relaxing or resizing it with learned potentials"}, "values": {"electron_mass_mₑ": 1.4, "electron_masses_by_direction_mₑ": {"along b": 0.7, "along a": 1.3, "normal to the ab plane": "over 50"}, "electron_density_of_states_mass_mₑ": 2.5, "effective_density_of_conduction_states_at_300_K_per_cm3": 9.7e+19, "conduction_bottom_at": "zone-boundary point k = (1, 0, 0)", "distance_to_the_next_conduction_band_eV": 0.35, "hole_mass_mₑ": 4.0, "hole_masses_by_direction_mₑ": {"along a": 2.2, "along b": 3.4, "normal to the ab plane": "over 50"}, "hole_density_of_states_mass_mₑ": 5.5, "effective_density_of_valence_states_at_300_K_per_cm3": 3.2e+20, "valence_top_at": "Γ", "distance_to_the_next_valence_band_eV": 0.75}, "ground_state": {"method": "r²SCAN", "program": "dft", "energy_above_hull_meV_per_atom": 0, "magnetic_order": "none"}, "notes_on_the_results": {"notes": ["Electrons, whose edge lies at the zone-boundary point k = (1, 0, 0): 0.70 mₑ along b, 1.32 along a and 110 normal to the ab plane, with a harmonic mean of 1.37. Their density-of-states mass, with all bands and valleys, is 2.47 mₑ. At the edge's own wavevector, the next band lies 0.52 eV higher. Among the states within 0.1 eV of the edge, that vertical distance falls to about 0.35 eV.", "Holes, whose edge lies at Γ: 2.19 mₑ along a, 3.41 along b and 1000 normal to the ab plane, with a harmonic mean of 4.00. Their density-of-states mass, with all bands and valleys, is 5.49 mₑ. At the edge's own wavevector, the next band lies 0.84 eV lower. Among the states within 0.1 eV of the edge, that vertical distance falls to about 0.75 eV."], "on_the_method": {"known_error": "We have no test on bands as narrow as its holes', whose masses depend strongly on the functional, and whose real carriers often hop as small polarons."}}, "run_times": {"this_property": ["r²SCAN single point with band energies, 5 runs (12 atoms, 48 k-points): from 9 s (bands at 292 k-points) to 15 s (bands at 320 k-points) on 16 vCPUs (Intel Xeon), summing to 57 s.", "BoltzTraP2, band interpolation and Boltzmann transport (12 atoms, 3 bands, 585 irreducible k-points): 4 s on 4 vCPUs (AMD EPYC).", "Together these used 15 vCPU-minutes."]}}